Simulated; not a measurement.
{"title": "Ordered monolayers of R–SO₃H (R = octyl) on bare Rh(111)", "method": "Plane-wave PAW DFT in VASP 6.6.1, at 0 K with no vibrations. rev-vdW-DF2 relaxed the structures, and r²SCAN+rVV10, optB88-vdW and BEEF-vdW are single points on those. The three vdW-DFs use VASP's recommended PAW datasets at 500 eV, and r²SCAN+rVV10 harder ones at 600 eV. The single points have real-space projectors, a dipole correction and on a metal a finer mesh of k-points than the relaxations. Smearing is Gaussian, of 0.15 eV on a metal and otherwise 0.03, and energies are extrapolated to none. At each density, rigid molecules with extended chains were packed from random starts, the learned potential PET-MAD-S with D3 relaxed and varied the best of those, and DFT relaxed the lowest few. The free molecule is the lowest of up to four conformers, with its chain extended.", "known_errors": "This kind of calculation missed our marks against measured monolayers, each of which was compared at its measured density, or else at the one with the lowest energy per molecule. For 33 layers the change of work function was off by 0.5 to 0.6 eV (69 to 87%, by the functional), mostly too negative, which is about as poor as guessing one value. Only 8 of those were measured from a clean face, and there rev-vdW-DF2 was off by 0.4 eV (56%). The tilts of 22 were off by 23° (109%), mostly too large. The thicknesses of 13 were off by 18%, and the densities of 18 by 19%, both mostly too small. The energies are unchecked. A second, harder search of 55 random layers found a packing over 0.1 eV lower for 3 of them, by up to 0.3 eV (16%). It moved their changes of work function, which depend strongly on the packing, by about 0.14 eV (12%) on average, and by up to 1.6 eV. Finer k-points moved 16 layers' energies by at most 0.02 eV (0.3% on average). The layer is a perfect crystal with at most three molecules in its cell, on a flat face. So small a cell can space the heads unevenly, which overstates a layer's crowding. A real layer has disordered chains, domains and pinholes, and may rebuild the face, as thiolates do on Cu, Ag and Au by binding adatoms. The search started from the stated form of the head, with acidic protons free to move, so another form may be lower. No barrier to forming the layer, or to its falling apart, was calculated. The energies leave out the entropy that a gas loses on binding, and any solvent, so they don't by themselves say which density forms. ", "face": {"name": "bare Rh(111)", "made": "The slab was cut from the bulk crystal, with 4 atomic layers. The lowest 2 are held at the bulk's places. It keeps the lattice constants of r²SCAN+rVV10, and was relaxed again in each layer's own cell.", "caveat": "In r²SCAN+rVV10 this slab is slightly lower with weak magnetic moments, which are probably an artefact of the functional."}, "molecule": {"formula": "C₈H₁₈O₃S", "smiles": "OS(=O)(=O)CCCCCCCC", "R": "octyl"}, "equation": "R–SO₃H → RSO₃* + ½ H₂", "notation": "* marks what is on the face, and a negative energy is downhill from the clean face and the gas. A tilt is from the face's normal, and the thickness runs from the clean face's highest atom to each molecule's highest, both other than H, and is averaged over the cell's molecules. The change of work function is that of the vacuum level over the face, against that under the slab.", "layers": [{"molecules_per_nm²": 4.6, "area_per_molecule_Å²": 21.7, "molecules_in_the_cell": 2, "k_points": "5×9", "energy_of_the_equation_per_molecule_eV": {"rev-vdW-DF2": -1.72, "r²SCAN+rVV10": -2.05, "optB88-vdW": -2.13, "BEEF-vdW": -1.17}, "energy_per_area_in_rev-vdW-DF2_eV_per_nm²": -7.9, "change_of_work_function_eV": {"rev-vdW-DF2": -1.5, "r²SCAN+rVV10": -1.4, "optB88-vdW": -1.46, "BEEF-vdW": -1.27}, "work_function_of_the_clean_slab_eV": {"rev-vdW-DF2": 5.46, "r²SCAN+rVV10": 5.25, "optB88-vdW": 5.46, "BEEF-vdW": 5.36}, "tilt_of_each_tail_degrees": [39, 35], "thickness_Å": 11.3, "gauche_bonds_within_the_cell's_tails": 0, "each_molecule's_bonds_to_the_face_Å": ["O–Rh 2.09, O–Rh 2.19, O–Rh 2.36", "O–Rh 2.09, O–Rh 2.16"], "packings_relaxed_with_the_potential": 80, "DFT's_other_packings_above_it_eV_per_molecule": [0.02, 0.04]}, {"molecules_per_nm²": 4.02, "area_per_molecule_Å²": 24.9, "molecules_in_the_cell": 1, "k_points": "8×9", "energy_of_the_equation_per_molecule_eV": {"rev-vdW-DF2": -1.7, "r²SCAN+rVV10": -2.05, "optB88-vdW": -2.06, "BEEF-vdW": -1.21}, "energy_per_area_in_rev-vdW-DF2_eV_per_nm²": -6.8, "change_of_work_function_eV": {"rev-vdW-DF2": -2.64, "r²SCAN+rVV10": -2.58, "optB88-vdW": -2.58, "BEEF-vdW": -2.4}, "work_function_of_the_clean_slab_eV": {"rev-vdW-DF2": 5.46, "r²SCAN+rVV10": 5.25, "optB88-vdW": 5.46, "BEEF-vdW": 5.36}, "tilt_of_each_tail_degrees": [44], "thickness_Å": 10.5, "gauche_bonds_within_the_cell's_tails": 0, "each_molecule's_bonds_to_the_face_Å": ["O–Rh 2.18, O–Rh 2.20, O–Rh 2.27"], "packings_relaxed_with_the_potential": 76, "DFT's_other_packings_above_it_eV_per_molecule": [0.0, 0.03]}, {"molecules_per_nm²": 3.22, "area_per_molecule_Å²": 31.1, "molecules_in_the_cell": 1, "k_points": "6×9", "energy_of_the_equation_per_molecule_eV": {"rev-vdW-DF2": -1.64, "r²SCAN+rVV10": -1.98, "optB88-vdW": -1.96, "BEEF-vdW": -1.23}, "energy_per_area_in_rev-vdW-DF2_eV_per_nm²": -5.3, "change_of_work_function_eV": {"rev-vdW-DF2": -2.25, "r²SCAN+rVV10": -2.2, "optB88-vdW": -2.2, "BEEF-vdW": -2.03}, "work_function_of_the_clean_slab_eV": {"rev-vdW-DF2": 5.46, "r²SCAN+rVV10": 5.25, "optB88-vdW": 5.46, "BEEF-vdW": 5.37}, "tilt_of_each_tail_degrees": [52], "thickness_Å": 9.6, "gauche_bonds_within_the_cell's_tails": 0, "each_molecule's_bonds_to_the_face_Å": ["O–Rh 2.16, O–Rh 2.17, O–Rh 2.35"], "packings_relaxed_with_the_potential": 76, "DFT's_other_packings_above_it_eV_per_molecule": [0.01, 0.02]}], "between_the_densities": {"molecules_per_nm²_with_the_lowest_energy_per_molecule": {"rev-vdW-DF2": 4.6, "r²SCAN+rVV10": 4.02, "optB88-vdW": 4.6, "BEEF-vdW": 3.22}, "one_density_is_within_0.05_eV_of_the_lowest_in_every_method": false, "energy_of_each_added_molecule_eV": {"from 3.22 to 4.02 per nm²": {"rev-vdW-DF2": -1.9, "r²SCAN+rVV10": -2.3, "optB88-vdW": -2.5, "BEEF-vdW": -1.1}, "from 4.02 to 4.60 per nm²": {"rev-vdW-DF2": -1.9, "r²SCAN+rVV10": -2.0, "optB88-vdW": -2.6, "BEEF-vdW": -0.9}}, "note": "An added molecule's energy is a small difference between two layers, which magnifies their errors several times."}, "structure_of_one_layer": {"molecules_per_nm²": 4.6, "cell_Å": [[-6.696, -6.959, 0.0], [4.018, -2.32, 0.0], [0.0, 0.0, 36.0]], "atoms_Å": ["Rh 2.68 -3.09 1.00 held", "Rh 0.00 -1.55 3.19 held", "Rh 1.33 -2.32 5.35", "Rh 2.67 -3.08 7.59", "Rh 0.00 -3.09 1.00 held", "Rh 1.34 -3.87 3.19 held", "Rh -1.35 -2.31 5.38", "Rh -0.00 -3.09 7.48", "Rh -2.68 -7.73 1.00 held", "Rh -5.36 -6.19 3.19 held", "Rh -4.02 -6.96 5.36", "Rh -2.68 -7.73 7.48", "Rh 1.34 -0.77 1.00 held", "Rh 2.68 -1.55 3.19 held", "Rh -0.01 -0.01 5.37", "Rh 1.34 -0.76 7.54", "Rh -1.34 -5.41 1.00 held", "Rh 0.00 -6.19 3.19 held", "Rh -2.67 -4.64 5.38", "Rh -1.34 -5.41 7.57", "Rh -4.02 -5.41 1.00 held", "Rh -2.68 -6.19 3.19 held", "Rh -1.34 -6.96 5.35", "Rh -4.02 -5.42 7.51", "Rh -2.68 -3.09 1.00 held", "Rh -1.34 -3.87 3.19 held", "Rh 0.00 -4.64 5.37", "Rh -2.66 -3.07 7.57", "O 1.31 -5.54 9.76", "S 0.10 -6.32 10.17", "O -1.15 -5.56 9.92", "O 0.06 -7.69 9.60", "C 0.30 -6.66 11.91", "C -0.92 -7.36 12.51", "C -0.54 -8.11 13.79", "C -1.76 -8.66 14.54", "C -1.37 -9.53 15.75", "C -2.56 -9.97 16.60", "C -2.16 -10.85 17.78", "C -3.35 -11.29 18.64", "H 1.19 -7.32 11.91", "H 0.56 -5.72 12.40", "H -1.35 -8.06 11.79", "H -1.70 -6.61 12.73", "H 0.03 -7.45 14.47", "H 0.13 -8.95 13.52", "H -2.38 -9.25 13.84", "H -2.39 -7.82 14.88", "H -0.66 -8.96 16.39", "H -0.81 -10.41 15.39", "H -3.10 -9.08 16.97", "H -3.28 -10.53 15.96", "H -1.62 -11.75 17.41", "H -1.43 -10.30 18.41", "H -3.03 -11.93 19.47", "H -3.86 -10.41 19.07", "H -4.08 -11.85 18.04", "O 2.98 -1.25 11.44", "S 1.99 -1.79 10.52", "O 1.39 -0.75 9.63", "O 2.49 -2.96 9.73", "C 0.60 -2.36 11.51", "C 1.06 -3.11 12.75", "C -0.13 -3.51 13.63", "C 0.28 -4.30 14.87", "C -0.91 -4.76 15.71", "C -0.52 -5.58 16.94", "C -1.73 -6.06 17.75", "C -1.35 -6.92 18.95", "H 0.06 -1.43 11.76", "H -0.04 -2.96 10.84", "H 1.74 -2.46 13.33", "H 1.64 -4.00 12.46", "H -0.85 -4.10 13.04", "H -0.68 -2.60 13.94", "H 0.96 -3.68 15.49", "H 0.87 -5.19 14.57", "H -1.59 -5.35 15.08", "H -1.49 -3.87 16.04", "H 0.07 -6.46 16.62", "H 0.15 -4.99 17.59", "H -2.30 -5.18 18.10", "H -2.41 -6.62 17.09", "H -2.24 -7.25 19.51", "H -0.81 -7.83 18.64", "H -0.70 -6.37 19.65"]}, "run_times": ["rev-vdW-DF2 relaxation of a molecule in VASP, with the learned potential PET-MAD-S choosing the steps, 2 runs (30 atoms): 287 to 395 s each on 32 vCPUs (AMD EPYC).", "single points of a molecule in VASP, in rev-vdW-DF2, optB88-vdW, BEEF-vdW (30 atoms): 355 s on 32 vCPUs (AMD EPYC).", "single points of a molecule in VASP, in r²SCAN+rVV10 (30 atoms): 346 s on 32 vCPUs (AMD EPYC).", "rev-vdW-DF2 relaxation of a molecule in VASP, with the learned potential PET-MAD-S choosing the steps (2 atoms): 160 s on 8 vCPUs (AMD EPYC).", "single points of a molecule in VASP, in rev-vdW-DF2, optB88-vdW, BEEF-vdW (2 atoms): 206 s on 8 vCPUs (AMD EPYC).", "single points of a molecule in VASP, in r²SCAN+rVV10 (2 atoms): 183 s on 8 vCPUs (AMD EPYC).", "search over packings with the learned potential PET-MAD-S and D3 (86 atoms): 343 s on 32 vCPUs (Intel Xeon).", "rev-vdW-DF2 relaxation in VASP, with the learned potential PET-MAD-S choosing the steps, 3 runs (86 atoms): 2,719 to 3,879 s each on 32 vCPUs (AMD EPYC).", "rev-vdW-DF2 relaxation in VASP, with the learned potential PET-MAD-S choosing the steps, 13 runs (16 to 49 atoms): 597 to 3,990 s each on 16 vCPUs (AMD EPYC, Intel Xeon).", "single points in VASP, in rev-vdW-DF2, optB88-vdW, BEEF-vdW (86 atoms): 7,404 s on 32 vCPUs (AMD EPYC).", "single points in VASP, in r²SCAN+rVV10, 6 runs (16 to 86 atoms): 1,963 to 7,301 s each on 32 vCPUs (AMD EPYC, Intel Xeon).", "single points in VASP, in rev-vdW-DF2, with spin (86 atoms): 1,613 s on 32 vCPUs (AMD EPYC).", "single points in VASP, in rev-vdW-DF2, optB88-vdW, BEEF-vdW, 7 runs (16 to 49 atoms): 1,677 to 5,321 s each on 16 vCPUs (AMD EPYC, Intel Xeon).", "search over packings with the learned potential PET-MAD-S and D3, 2 runs (45 to 49 atoms): 167 to 306 s each on 16 vCPUs (AMD EPYC).", "single points in VASP, in rev-vdW-DF2, with spin, 2 runs (45 to 49 atoms): 761 to 2,604 s each on 16 vCPUs (AMD EPYC, Intel Xeon)."]}